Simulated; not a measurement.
{"formula": "VFe2Pt6", "space_group": "Fmmm", "property": "magnetic ground state among collinear orders", "method": {"name": "r²SCAN", "program": "dft", "known_error": "On metals of V to Ni other than oxides and halides in our tests, it told rightly whether a magnet has a net moment or is an antiferromagnet in 82 of 96, made strong magnets' net moments 14% too large on average, and gave moments to 13 of 22 that have no magnetic order. Its competing phases and elements may have used one too. Put on one zero, their energies agreed within 0.13 meV per atom in nine of ten, but about one magnetic run in fifty ended in another state."}, "notes": ["The moments are spins alone, and a site's is that within a sphere whose radius is about 0.4 of its atom's shortest bond.", "A label such as Pt1 counts that element's sites, in the structure's order.", "The values with spin–orbit coupling rest on a further run, with no atom moved and the spins started along c. All the others leave it out.", "Moments that are too large can reverse the polarisation's sign, as they do in iron.", "In our tests r²SCAN made most magnetic metals' net moments too large, a few by over half. A weak moment can be several times too large, and even a large one may not be real."], "caution": "Some of these results are doubtful; see the notes after them.", "values": {"magnetic_order": "ferrimagnetic", "kind_of_order_is_decided_in_this_method": true, "net_moment_μB_per_formula_unit": 5.93, "magnetisation_T": 0.53, "site_moments_μB": {"V": -1.56, "Fe": 3.31, "Pt1": 0.19, "Pt2": 0.23}, "spin_polarisation_at_fermi_level_percent": -43, "with_spin_orbit": {"sizes_of_spin_moments_μB": {"V": 1.51, "Fe": 3.29, "Pt": 0.24}, "net_spin_moment_μB_per_formula_unit": 6.08}, "without_it_on_the_same_k_points": {"sizes_of_spin_moments_μB": {"V": 1.54, "Fe": 3.3, "Pt": 0.25}, "net_spin_moment_μB_per_formula_unit": 6.13}, "list_of_orders": [{"order": "the ground state's order (spins opposed in all of the Fe–V pairs at 2.73 Å, none of the Fe–Fe pairs at 2.79 Å and all of the Fe–V pairs at 6.04 Å)", "energy_meV_per_magnetic_atom": 0}, {"order": "spins opposed in all of the Fe–V pairs at 2.73 Å, none of the Fe–Fe pairs at 2.79 Å and none of the Fe–V pairs at 6.04 Å", "energy_meV_per_magnetic_atom": 31}, {"order": "spins opposed in all of the Fe–V pairs at 2.73 Å, all of the Fe–Fe pairs at 2.79 Å and all of the Fe–V pairs at 6.04 Å", "energy_meV_per_magnetic_atom": 58}]}, "structure": {"cell": {"a": 3.88, "b": 11.49, "c": 11.658}, "sites": [["V", "4a", 0, 0, 0], ["Fe", "8i", 0, 0, 0.3355], ["Pt", "8h", 0, 0.3431, 0], ["Pt", "16m", 0, 0.1566, 0.1667]], "relaxed_in": "r²SCAN", "starting_structure": "a guess, made by putting other elements into another crystal's structure, and relaxing or resizing it with learned potentials"}, "ground_state": {"method": "r²SCAN", "program": "dft", "energy_above_hull_meV_per_atom": 0}, "notes_on_the_results": {"notes": ["By their coarse meshes of k-points, the list's energies can be several meV off.", "The polarisation is averaged over about 0.1 eV, and is negative since it favours the minority spin.", "Spins are opposed in all of the Fe–V pairs at 2.73 Å and in none of the Fe–Fe pairs at 2.78 Å.", "This is the lowest state found from 13 collinear starts. The list's distances and energies, per V or Fe atom, are from rougher runs with fewer k-points, on the structure relaxed from parallel spins. Some spins of a parallel start turned over by themselves, so there is no relaxed parallel state to compare with. The list leaves out further states, from +75 up."]}}